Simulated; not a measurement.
{"formula": "RaPoI", "space_group": "Immm", "property": "band gap", "method": {"name": "HSE06, without phonons or spin–orbit coupling, but for the values that name the coupling", "program": "dft", "known_error": "We have no test against measurement on compounds of Po or At, and in our tests on 56 of Tl, Pb or Bi, HSE06 without spin–orbit coupling missed the measured gap by 0.5 eV on average, and was usually too wide."}, "notes": ["HSE06's band edges were sought on its k-mesh, at points where the ground state's bands lie at or near their edges, and where its own levels pointed to a narrower gap. So a place that symmetry doesn't fix is usually taken from those bands, and is only rough.", "The change that spin–orbit coupling makes to the gap is from HSE06 made self-consistent with it.", "The gap with the coupling is the one to compare with measurement.", "In our tests on 16 gaps under 4 eV, HSE06 with the coupling was 0.2 eV narrower than measured on average, and it can be 1 eV narrower in an ionic crystal.", "Coordinates of k are in the reciprocal axes of the conventional cell.", "The remaining notes are on the crystal's structure and ground state.", "Rough estimates, from structures that learned potentials relaxed, put some other structures of this formula higher, and DFT didn't calculate them.", "Nearly all the compounds of Po and Ra from which the hull is built are copies of like elements' compounds, so a missing competing phase is likelier than usual.", "The ground state's two gaps alone don't show whether spin–orbit coupling has inverted the bands."], "caution": "Some of these results are doubtful; see the notes after them.", "values": {"band_gap_eV": 0.95, "gap_type": "indirect", "valence_top_at": "zone-boundary point k = (0, 0, 1)", "conduction_bottom_at": "near k = (0, 0.5, 0)", "least_direct_gap_eV": 1.33, "least_direct_gap_at": "near k = (0, 0.5, 0)", "band_gap_with_spin_orbit_eV": 0.51, "least_direct_gap_with_spin_orbit_eV": 0.94}, "structure": {"cell": {"a": 5.067, "b": 6.747, "c": 16.717}, "sites": [["Ra", "4i", 0, 0, 0.3617], ["Po", "4g", 0, 0.2786, 0], ["I", "4j", 0.5, 0, 0.2095]], "relaxed_in": "r²SCAN+rVV10", "starting_structure": "a guess, made by putting other elements into another crystal's structure, with its cell estimated from like compounds, by learned potentials and a fit to DFT's volumes"}, "ground_state": {"method": "r²SCAN+rVV10", "program": "dft", "energy_above_hull_meV_per_atom": 42, "band_gap_eV": 0.54, "band_gap_with_spin_orbit_eV": 0.15, "magnetic_order": "none"}, "notes_on_the_results": {"notes": ["In so narrow a gap the coupling may have inverted the bands, which this calculation doesn't check."]}, "run_times": {"this_property": ["HSE06 single point with band energies (6 atoms, 48 k-points, bands at 2 k-points): 19 s on 32 vCPUs (Intel Xeon).", "HSE06 single point with band energies, 3 runs (6 atoms): from 9 s (32 k-points, bands at 1 k-point) to 74 s (32 k-points, bands at 3 k-points) on 16 vCPUs, summing to 94 s.", "HSE06+SOC single point (6 atoms, 32 k-points): 4.3 min on 32 vCPUs (Intel Xeon).", "HSE06+SOC single point with band energies, 2 runs (6 atoms, 32 k-points): 3.8 min (bands at 1 k-point) and 13 min (bands at 8 k-points) on 32 vCPUs (AMD EPYC).", "Together these used 12 vCPU-hours."]}}